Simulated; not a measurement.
{"material": "R-3m Ba₂NF(10-14) on P-3m1 Ce₂N₂Se(01-11)", "family": "junctions of semiconductors and insulators", "design": {"substrate": "Ce2N2Se", "film": "Ba2NF", "fit": 1}, "method": "One abrupt interface between two stoichiometric slabs in vacuum, at 0 K, with the film strained to the substrate. Indices are on the axes of each space group's standard setting. Each crystal was relaxed beforehand in r²SCAN+rVV10 in VASP. The learned potential PET-MAD ranked its faces and endings, and with D3 chose the arrangement, and but for magnetic metals and some other magnets set the film's thinning and inner displacements and each slab's far face, which DFT holds as they are. r²SCAN+rVV10 in our DFT code (PAW, 480 eV, dipole correction) relaxed up to 6 Å on each side of the interface, and the same atoms of each slab alone, for up to three pairs of endings. The values are those of the pair with the highest work of separation less the cost of its two cuts, which is the potential's less what the bare slabs gain in DFT. Band edges are those of the unstrained bulk crystals in HSE06, plus any spin–orbit shift from r²SCAN in VASP, lined up by the atoms' potentials in each slab's middle, and followed to the interface along any field there.", "check_against_measurements": {"summary": "The valence offsets were compared with published measurements on 103 pairs, whatever face was measured, and the conduction offsets on 40, many of them derived from measured gaps. They were 0.91 and 0.93 eV off (root mean square). Half of the valence offsets were within 0.38 eV, but 19 missed by over 1 eV, and the worst by 3.9 eV. Sorted afterwards, those with a face that is said to be made neutral by a partly filled plane, or with a warning of a field, did no better than predicting no change, and those with a gap of over 6 eV were about 1.2 eV off. The work and the dipole are unchecked. About a fifth of the library was added after this comparison: most of its magnets, ordered alloys and semimetals, every crystal of over 24 atoms, and those with Pr, Nd or a noble gas.", "properties": {"valence offset": {"bar": "missed, with a mean error in a change of 0.92 eV, against a bar of 0.35 and 1.76 for predicting no change", "least_change_taken_as_resolved": "0.95 eV"}, "conduction offset": {"bar": "missed, with a mean error in a change of 0.70 eV, against a bar of 0.35 and 1.42 for predicting no change", "least_change_taken_as_resolved": "0.95 eV"}}}, "known_limit": "Our DFT code often warns that a k-mesh, which is shifted off Γ, lacks the crystal's symmetry. For 107 bulk crystals with that warning, the HSE06 gaps were within 0.1 eV of VASP's. Its effect on the slabs is untested.", "warnings": ["Nothing tests how far the two crystals would react in time, or whether this interface could be grown. Other faces, endings or oxygen contents can give very different values."], "caution": "Some of these results are doubtful; see the notes after them.", "substrate": {"formula": "Ce2N2Se", "space_group": "P-3m1", "lattice_lengths_A": [3.918, 3.918, 6.964], "face": "(01-11)", "cells_in_the_ending": 1, "outer_planes_before_relaxing": "N, Ce₂Se at 0.9 Å, N at 1.8 Å", "on_the_relaxed_bare_face": "each element's outermost atom lies at a depth of 0.0 Å for N, 0.5 Å for Se and 0.5 Å for Ce", "hse06_gap_eV": 1.87, "r2scan_rvv10_gap_without_spin_orbit_coupling_eV": 1.09, "spin_orbit_coupling_included": true, "bare_ionisation_energy_eV": 5.21, "bare_electron_affinity_eV": 3.34}, "film": {"formula": "Ba2NF", "space_group": "R-3m", "lattice_lengths_A": [3.977, 3.977, 19.709], "face": "(10-14)", "cells_in_the_ending": 1, "outer_planes_before_relaxing": "Ba₂NF, Ba₂NF at 2.9 Å", "on_the_relaxed_bare_face": "each element's outermost atom lies at a depth of 0.0 Å for Ba, 0.3 Å for F and 0.4 Å for N", "note": "The lattice lengths are the unstrained crystal's, and the bare levels the strained film's.", "hse06_gap_eV": 1.84, "r2scan_rvv10_gap_without_spin_orbit_coupling_eV": 1.1, "spin_orbit_coupling_included": true, "bare_ionisation_energy_eV": 2.79, "bare_electron_affinity_eV": 0.95}, "fit": "2 cells of Ba₂NF(10-14) on 2 of Ce₂N₂Se(01-11), with [1-210] along [2-1-10], in 60.7 Å² and 144 atoms; the film is strained by −1.5% and −3.4% in the plane and +1.7% along its normal", "values": {"valence_offset_eV": 0.16, "conduction_offset_eV": 0.12, "work_of_separation_J_per_m2": 0.94, "shortest_distance_across_A": 2.23, "interface_dipole_eV": -2.26, "alignment": "between types I and II, as the two conduction edges are nearly level"}, "standard_errors": {}, "definitions": {"valence_offset_eV": "The film's valence edge less the substrate's.", "conduction_offset_eV": "The film's conduction edge less the substrate's.", "work_of_separation_J_per_m2": "The energy to part the interface into two relaxed slabs, with the film still strained.", "shortest_distance_across_A": "The shortest distance between an atom of the substrate and one of the film.", "interface_dipole_eV": "How far joining raises the film's levels against the substrate's, from where a common vacuum level puts them."}, "search": ["the learned potential PET-MAD, with D3's dispersion, relaxed 32 placings, and has a work of separation of 1.10 J/m² for this one", "Ce₂N₂Se ends, before relaxing and in one cell of its face, in N, Ce₂Se at 0.9 Å, N at 1.8 Å", "Ba₂NF ends, before relaxing and in one cell of its face, in Ba₂NF, Ba₂NF at 2.9 Å"], "other_endings": [], "bonding": "shortest distance across 2.23 Å (N–Ce, the film's atom first); contacts within 1.17 times their covalent radii and 0.7 Å of both atoms' shortest: N–Ce 1.6 per nm² at 2.23 Å, Ba–N 4.9 per nm² at 2.79–3.09 Å, Ba–Se 4.9 per nm² at 3.07–3.51 Å, Ba–Ce 4.9 per nm² at 3.46–4.03 Å", "structure": {"cell_A": [[3.918, 0.0, 0.0], [0.0, 15.494, 0.0], [0.0, 0.0, 60.48]], "symbols": "N Ce Se Ce N N Ce Se Ce N N Ce Se Ce N N Ce Se Ce N N Ce Se Ce N N Ce Se Ce N N Ce Se Ce N N Ce Se Ce N N Ce Se Ce N N Ce Se Ce N N Ce Se Ce N N Ce Se Ce N N Ce Se Ce N N Ce Se Ce N N Ce Se Ce N N Ce Se Ce N Ba N F Ba Ba N F Ba Ba N F Ba Ba N F Ba Ba N F Ba Ba N F Ba Ba N F Ba Ba N F Ba Ba N F Ba Ba N F Ba Ba N F Ba Ba N F Ba Ba N F Ba Ba N F Ba Ba N F Ba Ba N F Ba", "substrate_atoms": 80, "positions_from_the_learned_potential_A": [[3.92, 6.14, 7.44], [1.96, 5.12, 7.98], [0.0, 2.69, 7.92], [1.96, 0.34, 8.33], [1.96, 7.16, 9.1], [1.96, 4.55, 10.21], [3.92, 3.54, 10.96], [1.96, 1.21, 11.15], [1.96, 6.6, 11.29], [3.92, 5.58, 12.01], [3.92, 3.02, 13.28], [1.96, 2.03, 14.05], [1.96, 7.43, 14.17], [3.92, 5.08, 14.28], [1.96, 4.09, 15.05], [1.96, 1.54, 16.33], [0.0, 0.55, 17.1], [3.92, 5.94, 17.22], [1.96, 3.59, 17.33], [0.0, 2.6, 18.1], [3.92, 0.05, 19.38], [0.0, 6.81, 20.15], [1.96, 4.46, 20.27], [3.92, 2.11, 20.38], [1.96, 1.12, 21.16], [3.92, 6.31, 22.43], [1.96, 5.32, 23.2], [0.0, 2.97, 23.32], [1.96, 0.62, 23.43], [1.96, 7.38, 24.21], [1.96, 4.8, 25.51], [3.92, 3.74, 26.3], [1.96, 1.46, 26.43], [1.96, 6.85, 26.47], [0.0, 5.87, 27.25], [0.0, 3.33, 28.66], [1.96, 2.38, 29.68], [0.0, 15.4, 29.42], [0.0, 5.4, 29.44], [1.96, 4.59, 30.31], [1.96, 13.88, 7.44], [0.0, 12.87, 7.98], [1.96, 10.43, 7.92], [3.92, 8.08, 8.33], [0.0, 14.91, 9.1], [3.92, 12.3, 10.21], [1.96, 11.28, 10.96], [0.0, 8.96, 11.15], [0.0, 14.35, 11.29], [1.96, 13.33, 12.01], [1.96, 10.77, 13.28], [0.0, 9.78, 14.05], [3.92, 15.18, 14.17], [1.96, 12.83, 14.28], [0.0, 11.84, 15.05], [3.92, 9.28, 16.33], [1.96, 8.29, 17.1], [1.96, 13.69, 17.22], [3.92, 11.34, 17.33], [1.96, 10.35, 18.1], [1.96, 7.8, 19.38], [1.96, 14.56, 20.15], [0.0, 12.2, 20.27], [1.96, 9.85, 20.38], [0.0, 8.86, 21.16], [1.96, 14.06, 22.43], [0.0, 13.07, 23.2], [1.96, 10.72, 23.32], [3.92, 8.37, 23.43], [0.0, 15.12, 24.21], [0.0, 12.56, 25.44], [1.96, 11.56, 26.14], [0.0, 9.21, 26.33], [0.0, 14.65, 26.47], [1.96, 13.62, 27.22], [1.96, 11.03, 28.37], [3.91, 10.11, 29.1], [1.96, 7.84, 29.6], [1.96, 13.07, 29.41], [3.92, 12.06, 30.09], [1.96, 1.47, 53.04], [0.01, 15.3, 52.63], [0.01, 11.3, 52.81], [1.97, 13.39, 52.76], [0.0, 15.16, 50.07], [1.97, 13.28, 50.1], [1.97, 1.72, 50.19], [0.0, 11.49, 49.95], [1.96, 13.25, 47.17], [0.01, 11.47, 47.16], [0.01, 15.34, 47.15], [1.97, 1.93, 47.09], [0.01, 11.35, 44.3], [1.97, 1.82, 44.29], [1.97, 13.43, 44.28], [0.01, 0.02, 44.22], [1.96, 1.69, 41.42], [0.01, 15.41, 41.42], [0.01, 11.53, 41.4], [1.97, 13.61, 41.34], [0.01, 15.28, 38.55], [1.97, 13.5, 38.54], [1.97, 1.87, 38.53], [0.01, 11.7, 38.47], [1.97, 13.42, 35.71], [0.01, 11.7, 35.79], [0.01, 0.1, 35.31], [1.97, 9.78, 35.56], [0.03, 11.59, 32.83], [1.97, 2.01, 31.84], [1.97, 13.82, 32.88], [0.01, 0.21, 32.47], [1.96, 9.21, 53.04], [0.01, 7.56, 52.63], [0.01, 3.55, 52.81], [1.97, 5.65, 52.76], [0.0, 7.42, 50.07], [1.97, 5.54, 50.1], [1.97, 9.47, 50.19], [0.0, 3.74, 49.95], [1.96, 5.51, 47.17], [0.01, 3.73, 47.16], [0.01, 7.59, 47.15], [1.97, 9.67, 47.09], [0.01, 3.6, 44.3], [1.97, 9.57, 44.29], [1.97, 5.69, 44.28], [0.01, 7.77, 44.22], [1.96, 9.44, 41.42], [0.01, 7.66, 41.42], [0.01, 3.78, 41.4], [1.97, 5.86, 41.34], [0.01, 7.53, 38.55], [1.97, 5.75, 38.54], [1.97, 9.62, 38.53], [0.01, 3.95, 38.47], [1.97, 5.71, 35.69], [0.01, 3.76, 35.43], [0.01, 7.68, 35.72], [1.96, 2.06, 35.55], [0.0, 3.98, 32.59], [1.98, 9.74, 33.05], [1.98, 6.01, 33.14], [0.0, 8.0, 32.46]], "relaxed_positions_A": [[3.92, 6.14, 7.44], [1.96, 5.12, 7.98], [0.0, 2.69, 7.92], [1.96, 0.34, 8.33], [1.96, 7.16, 9.1], [1.96, 4.55, 10.21], [3.92, 3.54, 10.96], [1.96, 1.21, 11.15], [1.96, 6.6, 11.29], [3.92, 5.58, 12.01], [3.92, 3.02, 13.28], [1.96, 2.03, 14.05], [1.96, 7.43, 14.17], [3.92, 5.08, 14.28], [1.96, 4.09, 15.05], [1.96, 1.54, 16.33], [0.0, 0.55, 17.1], [3.92, 5.94, 17.22], [1.96, 3.59, 17.33], [0.0, 2.6, 18.1], [3.92, 0.05, 19.38], [0.0, 6.81, 20.15], [1.96, 4.46, 20.27], [3.92, 2.11, 20.38], [1.96, 1.12, 21.16], [3.92, 6.31, 22.43], [1.96, 5.32, 23.2], [0.0, 2.97, 23.32], [1.96, 0.62, 23.43], [1.96, 7.38, 24.21], [1.96, 4.81, 25.5], [3.92, 3.78, 26.33], [1.96, 1.47, 26.43], [1.96, 6.85, 26.47], [0.0, 5.9, 27.25], [0.0, 3.36, 28.64], [1.96, 2.41, 29.65], [0.0, 15.42, 29.42], [0.0, 5.42, 29.46], [1.96, 4.58, 30.3], [1.96, 13.88, 7.44], [0.0, 12.87, 7.98], [1.96, 10.43, 7.92], [3.92, 8.08, 8.33], [0.0, 14.91, 9.1], [3.92, 12.3, 10.21], [1.96, 11.28, 10.96], [0.0, 8.96, 11.15], [0.0, 14.35, 11.29], [1.96, 13.33, 12.01], [1.96, 10.77, 13.28], [0.0, 9.78, 14.05], [3.92, 15.18, 14.17], [1.96, 12.83, 14.28], [0.0, 11.84, 15.05], [3.92, 9.28, 16.33], [1.96, 8.29, 17.1], [1.96, 13.69, 17.22], [3.92, 11.34, 17.33], [1.96, 10.35, 18.1], [1.96, 7.8, 19.38], [1.96, 14.56, 20.15], [0.0, 12.2, 20.27], [1.96, 9.85, 20.38], [0.0, 8.86, 21.16], [1.96, 14.06, 22.43], [0.0, 13.07, 23.2], [1.96, 10.72, 23.32], [3.92, 8.37, 23.43], [0.0, 15.12, 24.21], [0.0, 12.57, 25.45], [1.96, 11.6, 26.17], [0.0, 9.23, 26.33], [0.0, 14.65, 26.48], [1.96, 13.63, 27.23], [1.96, 11.05, 28.4], [3.92, 10.14, 29.11], [1.96, 7.86, 29.63], [1.96, 13.09, 29.44], [3.92, 12.08, 30.11], [1.96, 1.61, 53.04], [0.01, 15.44, 52.63], [0.01, 11.44, 52.81], [1.97, 13.53, 52.76], [0.0, 15.3, 50.07], [1.97, 13.43, 50.1], [1.97, 1.86, 50.19], [0.01, 11.63, 49.95], [1.97, 13.39, 47.17], [0.01, 11.61, 47.16], [0.01, 15.48, 47.15], [1.97, 2.07, 47.09], [0.01, 11.49, 44.3], [1.97, 1.96, 44.29], [1.97, 13.58, 44.28], [0.01, 0.16, 44.22], [1.97, 1.83, 41.42], [0.01, 15.55, 41.42], [0.01, 11.67, 41.4], [1.97, 13.75, 41.34], [0.01, 15.42, 38.55], [1.97, 13.64, 38.54], [1.97, 2.01, 38.53], [0.01, 11.84, 38.47], [1.97, 13.49, 35.67], [0.01, 11.75, 35.79], [0.01, 0.14, 35.28], [1.97, 9.8, 35.63], [0.01, 11.59, 32.85], [1.96, 2.0, 31.85], [1.97, 13.79, 32.84], [0.01, 0.22, 32.48], [1.96, 9.35, 53.04], [0.01, 7.7, 52.63], [0.01, 3.69, 52.81], [1.97, 5.79, 52.76], [0.0, 7.56, 50.07], [1.97, 5.68, 50.1], [1.97, 9.61, 50.19], [0.01, 3.88, 49.95], [1.97, 5.65, 47.17], [0.01, 3.87, 47.16], [0.01, 7.74, 47.15], [1.97, 9.81, 47.09], [0.01, 3.74, 44.3], [1.97, 9.71, 44.29], [1.97, 5.83, 44.28], [0.01, 7.91, 44.22], [1.97, 9.58, 41.42], [0.01, 7.8, 41.42], [0.01, 3.92, 41.4], [1.97, 6.0, 41.34], [0.01, 7.67, 38.55], [1.97, 5.89, 38.54], [1.97, 9.76, 38.53], [0.01, 4.09, 38.47], [1.97, 5.76, 35.67], [0.01, 3.79, 35.49], [0.01, 7.69, 35.64], [1.97, 2.07, 35.67], [0.01, 3.96, 32.6], [1.97, 9.74, 33.09], [1.97, 6.0, 33.13], [0.01, 8.02, 32.53]], "largest_force_eV_per_A": 0.048}, "notes_on_the_results": {"warnings": ["The slab of Ba₂NF carries a field, by which its levels are put 0.33 eV lower at the interface than in its middle. The values are less sure for that.", "Alone, the slab of Ba₂NF has states deep in its gap, as a face that isn't fully reconstructed does. Its bare levels, the dipole and the work may therefore be far from a real surface's, and so may the line-up where the crystals hardly bond."]}, "run_times": ["structure search with the learned potential PET-MAD and D3 (144 atoms): 151 s on 16 vCPUs (Intel Xeon).", "r²SCAN+rVV10 potentials and edges of a bulk crystal in our DFT code (5 atoms): 4 s on 16 vCPUs (AMD EPYC).", "HSE06 band edges of a bulk crystal in our DFT code (5 atoms): 28 s on 16 vCPUs (AMD EPYC).", "r²SCAN+rVV10 potentials and edges of a bulk crystal in our DFT code (4 atoms): 5 s on 16 vCPUs (AMD EPYC).", "HSE06 band edges of a bulk crystal in our DFT code (4 atoms): 5 s on 16 vCPUs (AMD EPYC).", "r²SCAN+rVV10 relaxation of a slab in our DFT code, 3 runs (64 to 144 atoms): 467 to 34,443 s each on 16 vCPUs (Intel Xeon).", "r²SCAN+rVV10 single point of a slab in our DFT code, 3 runs (64 to 144 atoms): 366 to 9,217 s each on 16 vCPUs (Intel Xeon)."]}